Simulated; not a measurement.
{"property": "nucleation of a metal on a surface: a small cluster, flat against heaped", "metal": "Sb", "atoms": 5, "substrate": "monolayer h-BN", "series": ["Sb clusters on monolayer h-BN, by the number of atoms", "Clusters of 5 atoms on monolayer h-BN, by the metal", "Clusters of 5 Sb atoms, by the substrate"], "slab": "It's one free-standing layer. Its cell has 50 atoms.", "method": "Plane-wave PAW DFT, with a dipole correction, a 2×2 k-mesh and 0.03 eV of Gaussian smearing, from which the energies are extrapolated to none. r²SCAN+rVV10 (cutoff 510 eV) chose the structures. PBEsol (510 eV) and rev-vdW-DF2 (510 eV) relaxed those again wherever they give a value, with no wider search. Each of these has its own lattice constant. In the DFT code each final energy had a search for lower electronic states with collinear spins, which doesn't try every magnetic order. There is no spin–orbit, zero-point or thermal term, and no vibrations were calculated. The free atom is in each method's lowest state, which needn't be the real atom's.", "search": "The learned potentials PET-MAD-S v1.6.0 and PET-OMat-S v1.0.0 (with D3) and a third one relaxed 490 random, grown and altered starts, and any that split or came within 4.3 Å of its periodic image was dropped. r²SCAN+rVV10 at 450 eV on a 1×1 k-mesh shifted off Γ began to relax 18 of their low structures, and went on with 8, of which 4 had the full settings. A potential also chose some of the relaxations' steps, but every structure here ends on DFT's own forces (at most 0.06 eV/Å, or 0.08 in the other relaxed methods).", "definitions": "A cluster is heaped if an atom sits on top of others, or stands over 1.2 Å above one and clearly further from the slab, so an upright one counts. Any other is called flat, and can be tilted, puckered or even three-dimensional. Either may be a saddle. One under which a bond of the slab has parted counts apart, as reacted. Reactions, alloying and defects weren't searched for. But for their difference, the energies are of the lower of flat and heaped, and a positive binding is a gain.", "known_errors": "This method missed our own marks against measurements. In r²SCAN+rVV10, dimers' binding on metals had a median error of 47% (0.09 eV; always guessing the measured median gives 34%), too strong in 6 of 14, with the right sign in 10 of 11 changes over 0.1 eV. Lone atoms' binding, nearly all on metals, had a median error of 26% (0.53 eV; always guessing the measured median gives 15%), too strong in 21 of 26, with the right sign in 48 of 62 changes over 0.1 eV. Whether the flat cluster of six is the lower gave the observed wetting in 50 of 59 pairs, and wrongly said 'wets' in 9 and 'does not wet' in 0, while guessing that metals alone are wetted gets 50. No nitride, silica or passivated face was among these. A search of twice the effort from another seed, on 25 random pairs of this sort, ended over 0.1 eV lower for 8 of 129 structures and as much higher for 1 (by at most 1.2 eV, or 11% of that one's binding against free atoms). It found 6 forms that the first hadn't, and missed 3. With a denser mesh (and a metal one layer thicker) or a wider sheet, the binding per atom of 12 clusters of four against free atoms moved by at most 0.09 eV (2%). Heaped less flat moved by at most 0.11 eV (10% of its mean size), but for one case whose new search missed the lowest heap, by 2.0 eV.", "energies_eV": {"heaped less flat, for the whole cluster (positive if flat is lower)": {"r²SCAN+rVV10": -2.13, "rev-vdW-DF2": -1.98}, "binding per atom, against lone adatoms": {"r²SCAN+rVV10": 2.07, "PBEsol": 2.44, "rev-vdW-DF2": 2.2}, "binding of the last atom, against a lone adatom": {"r²SCAN+rVV10": 1.45, "PBEsol": 1.77, "rev-vdW-DF2": 1.57}, "binding per atom, against free atoms": {"r²SCAN+rVV10": 2.23, "PBEsol": 2.49, "rev-vdW-DF2": 2.38}, "binding against two clusters, of 3 and 2 atoms": {"r²SCAN+rVV10": 2.34, "PBEsol": 2.57, "rev-vdW-DF2": 2.12}}, "agreement_on_the_sign": {"heaped less flat, for the whole cluster (positive if flat is lower)": "all 2 methods agree", "binding per atom, against lone adatoms": "all 3 methods agree"}, "changes_of_form": ["In PBEsol the flat cluster became heaped."], "structures_in_r²SCAN+rVV10": {"surface_cell_ang": [[12.5, 0.0], [6.25, 10.82]], "flat": {"shape": "planar", "raised_atoms": 0, "distances_between_neighbours_ang": [2.65, 2.75, 2.75, 2.76, 2.76, 3.53], "each_atom's_nearest_in_the_slab_ang": ["N 3.55", "N 3.92", "B 4.10", "B 3.88", "N 3.57"], "heights_over_the_clean_slab's_highest_atom_but_H_ang": [3.51, 3.82, 4.02, 3.82, 3.47], "largest_move_of_a_slab_atom_but_H_ang": 0.08, "bader_charge_e": 0.07, "atoms'_Hirshfeld_moments_muB": [-0.3, 0.1, -0.2, 0.1, 1.3], "moment_of_the_cell_muB": 1.0, "highest_filled_and_lowest_empty_level_on_the_mesh_from_the_vacuum_eV": [-4.75, -4.3], "binding_within_the_cluster_lifted_off_and_frozen_eV": 8.29, "binding_of_that_frozen_cluster_to_the_slab_eV": 0.74, "distance_to_its_periodic_image_ang": 6.8, "atoms_from_its_middle_ang": ["Sb -1.86 1.83 -0.22", "Sb 0.86 2.13 0.09", "Sb 0.64 -0.62 0.29", "Sb -2.11 -0.89 0.10", "Sb 2.47 -2.45 -0.26"], "nearest_slab_atoms_ang": ["N -1.77 1.76 -3.77", "N 3.23 -2.57 -3.74", "B 1.97 -3.29 -3.75", "B -1.77 3.21 -3.74", "B -3.02 1.04 -3.75", "B 3.23 -1.12 -3.75", "B -1.77 -1.12 -3.76", "B -0.52 1.04 -3.80", "N 0.73 1.76 -3.81", "N 0.73 -2.57 -3.77", "B 0.73 3.20 -3.75", "N -3.02 -0.40 -3.77"]}, "heaped": {"shape": "three-dimensional", "raised_atoms": 1, "distances_between_neighbours_ang": [2.8, 2.83, 2.83, 2.86, 2.86, 2.88, 2.88], "each_atom's_nearest_in_the_slab_ang": ["B 3.52", "N 3.53", "N 4.03", "B 4.16", "N 6.07"], "heights_over_the_clean_slab's_highest_atom_but_H_ang": [3.46, 3.39, 3.98, 4.07, 5.98], "largest_move_of_a_slab_atom_but_H_ang": 0.08, "bader_charge_e": 0.05, "atoms'_Hirshfeld_moments_muB": [0.8, 0.1, 0.0, 0.0, 0.2], "moment_of_the_cell_muB": 1.0, "highest_filled_and_lowest_empty_level_on_the_mesh_from_the_vacuum_eV": [-4.67, -3.39], "binding_within_the_cluster_lifted_off_and_frozen_eV": 10.57, "binding_of_that_frozen_cluster_to_the_slab_eV": 0.58, "distance_to_its_periodic_image_ang": 8.6, "atoms_from_its_middle_ang": ["Sb -2.20 -0.53 -0.71", "Sb 1.81 0.47 -0.79", "Sb 0.25 -1.86 -0.19", "Sb -0.65 1.77 -0.10", "Sb 0.78 0.15 1.80"], "nearest_slab_atoms_ang": ["B -2.52 -0.60 -4.22", "N 1.23 0.12 -4.25", "B 2.48 -0.60 -4.21", "B 1.23 1.57 -4.22", "N -1.27 0.12 -4.25", "N -2.52 -2.04 -4.21", "N -3.77 0.12 -4.21", "N 2.48 2.29 -4.19", "N 3.73 0.12 -4.19"]}}, "lone_adatom": {"binding_against_the_free_atom_eV": {"r²SCAN+rVV10": 0.17, "PBEsol": 0.05, "rev-vdW-DF2": 0.18}, "in_r²SCAN+rVV10": {"each_atom's_nearest_in_the_slab_ang": ["N 3.77"], "heights_over_the_clean_slab's_highest_atom_but_H_ang": [3.5], "largest_move_of_a_slab_atom_but_H_ang": 0.02, "bader_charge_e": 0.02, "atoms'_Hirshfeld_moments_muB": [2.8], "moment_of_the_cell_muB": 3.0, "highest_filled_and_lowest_empty_level_on_the_mesh_from_the_vacuum_eV": [-5.67, -3.01]}}, "free_atom's_unpaired_electrons": {"r²SCAN+rVV10": 3.0, "PBEsol": 3.0, "rev-vdW-DF2": 3.0, "HSE06+D3(BJ)": 3.0}, "clean_slab_in_r²SCAN+rVV10": {"band_edges_from_the_vacuum_on_a_3x3_mesh_through_Gamma_eV": [-6.04, -0.84]}, "other_runs": "Those of the lone adatom, the clean slab and the other references are in this pair's record of two atoms, and each smaller cluster's in its own.", "run_times": ["relaxations with a learned potential, and not DFT, 4 runs (55 atoms): 1 to 10 s each on one shared H100.", "search for a cluster's structures on the learned potential PET-MAD-S v1.6.0 (55 atoms): 321 s on 8 vCPUs (AMD EPYC).", "search for a cluster's structures on the learned potential PET-OMat-S v1.0.0 (55 atoms): 349 s on 8 vCPUs (AMD EPYC).", "r²SCAN+rVV10 points of a first look at a cluster (first steps chosen on PET-MAD-S v1.6.0, corrected to them), in the DFT code, 7 runs (55 atoms): 45 to 160 s each on 8 vCPUs (AMD EPYC, AMD EPYC 9755, Intel Xeon).", "r²SCAN+rVV10 points of a first look at a cluster (first steps chosen on PET-OMat-S v1.0.0, corrected to them), in the DFT code, 7 runs (55 atoms): 66 to 195 s each on 8 vCPUs (AMD EPYC, AMD EPYC 9755, Intel Xeon).", "r²SCAN+rVV10 points of a first look at a cluster, in the DFT code, 4 runs (55 atoms): 40 to 65 s each on 8 vCPUs (AMD EPYC).", "r²SCAN+rVV10 points that relax a cluster (first steps chosen on PET-OMat-S v1.0.0, corrected to them), in the DFT code, 3 runs (55 atoms): 42 to 100 s each on 8 vCPUs (AMD EPYC, Intel Xeon).", "r²SCAN+rVV10 points that relax a cluster (first steps chosen on PET-MAD-S v1.6.0, corrected to them), in the DFT code, 2 runs (55 atoms): 49 to 78 s each on 8 vCPUs (Intel Xeon).", "r²SCAN+rVV10 points that relax a cluster, with the search for lower states (first steps chosen on PET-OMat-S v1.0.0, corrected to them), in the DFT code, 3 runs (55 atoms): 153 to 349 s each on 16 vCPUs (Intel Xeon).", "r²SCAN+rVV10 points that relax a cluster, with the search for lower states, in the DFT code (55 atoms): 150 s on 16 vCPUs (Intel Xeon 6975P-C).", "PBEsol points that relax a cluster, with the search for lower states (first steps chosen on PET-OMat-S v1.0.0, corrected to them), in the DFT code (55 atoms): 155 s on 16 vCPUs (Intel Xeon 6975P-C).", "rev-vdW-DF2 points that relax a cluster, with the search for lower states (first steps chosen on PET-OMat-S v1.0.0, corrected to them), in the DFT code (55 atoms): 244 s on 16 vCPUs (Intel Xeon Platinum 8259CL).", "r²SCAN+rVV10 single points of a cluster lifted off its slab, with the search for lower states, in the DFT code, 2 runs (5 atoms): 50 to 59 s each on 8 vCPUs (AMD EPYC).", "PBEsol points that relax a cluster, with the search for lower states, in the DFT code (55 atoms): 86 s on 16 vCPUs (Intel Xeon).", "rev-vdW-DF2 points that relax a cluster, with the search for lower states, in the DFT code (55 atoms): 47 s on 16 vCPUs (AMD EPYC)."]}